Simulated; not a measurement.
{"series": "Adsorption of H2S and the thiols, RSH, on amorphous SiO₂ with 4.1 F per nm²", "what_changes": "the group R", "about": "These values are gathered from the members' own records, and the series may have further members that aren't given here. A pair of members is compared in the methods that have both. The methods disagree on it if two put it in opposite orders, each by more than any stated margin, and it's otherwise too close to tell if one is within that margin. Signs are counted likewise. A percentage is null where the mean size is within the margin. Agreement between methods doesn't show that they're right.", "quantities": [{"quantity": "adsorption energy, in eV", "methods_and_checks": ["Plane-wave PAW DFT, with one adsorbate in a periodic slab's cell. A learned potential proposed the poses, r²SCAN+rVV10 relaxed the best, and the other functionals took its lowest structure, which they relaxed again on metals and left as it was elsewhere, so another form may be lower in them. Each value is for the lowest structure found in which the adsorbate stays whole, counted from the clean slab and the free adsorbate, and is negative for binding. A member that reacted in every start, or in effect in its lowest structure, is missing. Reactions weren't searched for and no barrier was calculated, so a member with no remark on a lower product may be only metastable too. Members can also differ in their cell, as each one's coverage shows, and unlike surfaces in their slab's thickness and in how fully they're ended."], "members": [{"member": "H2S", "note": "0.7 per nm²; no bond to the surface, reaching below the outermost atoms; counted from a metastable form of the clean slab; its class is unchecked against measurements", "r²SCAN+rVV10": -0.29, "rev-vdW-DF2": -0.26, "RPBE-D3": -0.27, "HSE06-D3": -0.35, "ωB97M-V": -0.31}, {"member": "MeSH", "note": "0.7 per nm²; no bond to the surface, reaching below the outermost atoms; counted from a metastable form of the clean slab; its class is unchecked against measurements", "r²SCAN+rVV10": -0.37, "rev-vdW-DF2": -0.34, "RPBE-D3": -0.36, "HSE06-D3": -0.44, "ωB97M-V": -0.4}, {"member": "EtSH", "note": "0.7 per nm²; no bond to the surface, reaching below the outermost atoms; counted from a metastable form of the clean slab; its class is unchecked against measurements", "r²SCAN+rVV10": -0.45, "rev-vdW-DF2": -0.41, "RPBE-D3": -0.44, "HSE06-D3": -0.53, "ωB97M-V": -0.48}, {"member": "BuSH", "note": "0.7 per nm²; no bond to the surface, reaching below the outermost atoms; counted from a metastable form of the clean slab; its class is unchecked against measurements", "r²SCAN+rVV10": -0.66, "rev-vdW-DF2": -0.57, "RPBE-D3": -0.57, "HSE06-D3": -0.73, "ωB97M-V": -0.72}, {"member": "HexSH", "note": "0.7 per nm²; no bond to the surface, reaching below the outermost atoms; counted from a metastable form of the clean slab; its class is unchecked against measurements", "r²SCAN+rVV10": -0.64, "rev-vdW-DF2": -0.57, "RPBE-D3": -0.6, "HSE06-D3": -0.77, "ωB97M-V": -0.71}, {"member": "PhSH", "note": "0.7 per nm²; no bond to the surface, reaching below the outermost atoms; counted from a metastable form of the clean slab; its class is unchecked against measurements", "r²SCAN+rVV10": -0.69, "rev-vdW-DF2": -0.6, "RPBE-D3": -0.62, "HSE06-D3": -0.81, "ωB97M-V": -0.75}], "agreement": {"margin": 0.05, "all methods": {"on_each_member's_sign": {"agree": 6, "disagree": 0}, "on_each_pair's_order": {"agree": 12, "disagree": 0, "too_close_to_tell": 3}}, "rev-vdW-DF2 against r²SCAN+rVV10": {"on_each_member's_sign": {"agree": 6, "disagree": 0}, "on_each_pair's_order": {"agree": 12, "disagree": 0, "too_close_to_tell": 3}, "mean_difference": 0.0583, "mean_absolute_difference_as_percent_of_the_mean_size": 11.3, "mean_absolute_difference_in_changes_between_members_as_percent_of_their_mean_size": 16.7}, "RPBE-D3 against r²SCAN+rVV10": {"on_each_member's_sign": {"agree": 6, "disagree": 0}, "on_each_pair's_order": {"agree": 12, "disagree": 0, "too_close_to_tell": 3}, "mean_difference": 0.04, "mean_absolute_difference_as_percent_of_the_mean_size": 7.7, "mean_absolute_difference_in_changes_between_members_as_percent_of_their_mean_size": 19.6}, "HSE06-D3 against r²SCAN+rVV10": {"on_each_member's_sign": {"agree": 6, "disagree": 0}, "on_each_pair's_order": {"agree": 12, "disagree": 0, "too_close_to_tell": 3}, "mean_difference": -0.0883, "mean_absolute_difference_as_percent_of_the_mean_size": 17.1, "mean_absolute_difference_in_changes_between_members_as_percent_of_their_mean_size": 16.7}, "ωB97M-V against r²SCAN+rVV10": {"on_each_member's_sign": {"agree": 6, "disagree": 0}, "on_each_pair's_order": {"agree": 12, "disagree": 0, "too_close_to_tell": 3}, "mean_difference": -0.045, "mean_absolute_difference_as_percent_of_the_mean_size": 8.7, "mean_absolute_difference_in_changes_between_members_as_percent_of_their_mean_size": 12.1}}}]}